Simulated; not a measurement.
{"formula": "FrPt2S3", "space_group": "R-3m", "property": "orbital make-up of the electronic states", "method": {"name": "r²SCAN+rVV10, with Löwdin's projections of the states", "program": "our DFT code", "known_error": "In our tests on 61 crystals, our DFT code and VASP agreed within 0.05 eV on a centre and 1 point on a share nine times in ten, but another choice of orbitals often changes a share by 10 to 60% of itself, and typically moves a centre by 0.1 eV, or by 0.3 for an early metal's d and 0.7 for a metal's p."}, "notes": ["Our DFT code projects the states on free atoms' orbitals, made orthogonal by Löwdin's method, and our own script averages over energy, so counts and shares are approximate.", "A shell's centre is the mean energy of the middle 80% of its filled states, over all its element's atoms, and its marks are the means around their 10% and 90% points. Its count includes its share of the bonds, so a formally empty shell has one too.", "Energies are from the valence-band top, and states are counted down to −12 eV, or −17 for S 3p. A shell may have gaps between its marks, so its centre is a mean and needn't be a level. Weight in a distant band can pull a mark far out, and the centre too.", "The shares of the highest filled and the lowest empty state are means over any states that are degenerate with them. Those within 0.3 eV can differ, since a flatter band nearby can outweigh that state.", "The rest of the states lies in shells that aren't named, such as most elements' outer s, or in no orbital, as between the atoms. Most metals' empty p shells aren't projected on, so their neighbours' counts and shares take in part of that weight.", "These states are calculated without spin–orbit coupling, which would split Pt 5d.", "The remaining notes are on the crystal's structure and ground state.", "Nearly all the compounds of Fr from which the hull is built are copies of like elements' compounds, so a missing competing phase is likelier than usual.", "The gap in r²SCAN+rVV10 is typically 20 to 30% too narrow, by our tests.", "With spin–orbit coupling a gap in r²SCAN+rVV10 is usually too narrow, so it needn't be nearer the real one than the gap without."], "structure": {"cell": {"a": 7.076, "c": 21.473}, "sites": [["Fr", "6c", 0, 0, 0.195], ["Pt", "3a", 0, 0, 0], ["Pt", "9e", 0.5, 0, 0], ["S", "18h", 0.1627, 0.8373, 0.6118]], "relaxed_in": "r²SCAN+rVV10", "starting_structure": "a guess, made by putting other elements into another crystal's structure, with its cell estimated from like compounds, by learned potentials and a fit to DFT's volumes"}, "values": {"filled_shells": {"Pt 5d": {"electrons_per_atom": 8.6, "centre_eV": -2.62, "lower_mark_eV": -5.5, "upper_mark_eV": -0.5}, "S 3p": {"electrons_per_atom": 4.5, "centre_eV": -3.28, "lower_mark_eV": -6.0, "upper_mark_eV": -0.4}}, "shares_within_0.3_eV_of_the_valence_band_top_percent": {"Pt 5d": 52, "S 3p": 41, "the rest": 7}, "shares_within_0.3_eV_of_the_conduction_band_bottom_percent": {"S 3p": 53, "Pt 5d": 35, "the rest": 12}, "shares_of_the_highest_filled_state_percent": {"S 3p": 53, "Pt 5d": 45, "the rest": 2}, "shares_of_the_lowest_empty_state_percent": {"S 3p": 50, "Pt 5d": 37, "the rest": 13}}, "ground_state": {"method": "r²SCAN+rVV10", "program": "our DFT code", "energy_above_hull_meV_per_atom": 0, "magnetic_order": "none"}, "run_times": {"this_property": ["Our DFT code, r²SCAN+rVV10 single point with density of states (12 atoms, 5×5×5 k-mesh, 10×10×10 k-mesh for the density of states): 41 s on 16 vCPUs (Intel Xeon)."]}}